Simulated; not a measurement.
{"formula": "Ba2Zn3Bi4", "space_group": "Cmce", "property": "Bader charges", "method": {"name": "r²SCAN+rVV10, with Bader's analysis of the density", "program": "our DFT code", "known_error": "In our tests on over 100 crystals, our DFT code's and VASP's mean charges of an element differed by 0.01 e in the median, and by about 0.3 e at most, in perchlorates, where our DFT code's match a calculation with all the electrons."}, "notes": ["Sites are numbered by element in the order of the structure's list, and are given only where an element's atoms differ by 0.05 e or more.", "A Bader charge is not an oxidation state: in a salt it's usually smaller, and in an alloy it also counts how the atoms share the space.", "Our own script averages the atoms' charges, and gives any maximum of the density on a bond between two like atoms of a non-metal or metalloid to those atoms.", "Electrons between the atoms, as in an electride, count as an atom's unless the density has a maximum there.", "The values leave out spin–orbit coupling."], "structure": {"cell": {"a": 6.828, "b": 16.814, "c": 9.014}, "sites": [["Ba", "8f", 0, 0.115, 0.4191], ["Zn", "4a", 0, 0, 0], ["Zn", "8e", 0.25, 0.2783, 0.25], ["Bi", "8e", 0.25, 0.4443, 0.25], ["Bi", "8f", 0, 0.1901, 0.0576]], "relaxed_in": "r²SCAN+rVV10", "starting_structure": "a guess, made by putting other elements into another crystal's structure, and relaxing or resizing it with learned potentials"}, "values": {"mean_charges_e": {"Ba": 1.22, "Zn": 0.13, "Bi": -0.71}, "charges_of_unlike_sites_e": {"Zn1": 0.18, "Zn2": 0.11, "Bi1": -0.66, "Bi2": -0.76}, "mean_basin_volumes_Å3": {"Ba": 27.4, "Zn": 19.4, "Bi": 36.4}}, "ground_state": {"method": "r²SCAN+rVV10", "program": "our DFT code", "energy_above_hull_meV_per_atom": 53, "magnetic_order": "none"}, "run_times": {"this_property": ["Our DFT code, r²SCAN+rVV10 single point with Bader charges (18 atoms, 162 k-points): 56 s on 16 vCPUs (Intel Xeon)."]}}